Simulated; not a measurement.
{"series": "Adsorption of compounds of Al on Mo(110), with half a layer of O in threefold hollows (2×1), beyond DFT", "what_changes": "the ligands", "about": "These values are gathered from the members' own records, and the series may have further members that aren't given here. A pair of members is compared in the methods that have both. The methods disagree on it if two put it in opposite orders, each by more than any stated margin, and it's otherwise too close to tell if one is within that margin. Signs are counted likewise. A percentage is null where the mean size is within the margin. Agreement between methods doesn't show that they're right.", "quantities": [{"quantity": "adsorption energy, in eV", "methods_and_checks": ["Plane-wave PAW DFT, with one adsorbate in a periodic slab's cell. A learned potential proposed the poses, r²SCAN+rVV10 relaxed the best, and the other functionals took its lowest structure, which they relaxed again on metals and left as it was elsewhere, so another form may be lower in them. Each value is for the lowest structure found in which the adsorbate stays whole, counted from the clean slab and the free adsorbate, and is negative for binding. A member that reacted in every start, or in effect in its lowest structure, is missing. Reactions weren't searched for and no barrier was calculated, so a member with no remark on a lower product may be only metastable too. Members can also differ in their cell, as each one's coverage shows, and unlike surfaces in their slab's thickness and in how fully they're ended. The methods beyond DFT are single points on r²SCAN+rVV10's structures. The RPA takes the whole slab and PBEsol's orbitals, and rSE adds renormalised single excitations. A CCSD(T)-corrected value is RPA+rSE's on the slab, or failing that r²SCAN+rVV10's, plus CCSD(T)'s difference from it on a capped cluster."], "members": [{"member": "AlCl3", "note": "0.9 per nm²; Al bonded to the surface's O at 1.78 Å; counted from the monomer, though its vapour can be largely dimers; the search also met a lower product of a reaction, at -2.97 eV in r²SCAN+rVV10; in r²SCAN+rVV10 its class is unchecked against measurements; in RPA its class is unchecked against measurements", "RPA": -1.95, "r²SCAN+rVV10": -2.22, "rev-vdW-DF2": -1.94, "vdW-DF2": -1.67}, {"member": "AlMe2Cl", "note": "0.9 per nm²; Al bonded to the surface's O at 1.83 Å; counted from the monomer, though its vapour can be largely dimers; the search also met a lower product of a reaction, at -2.75 eV in r²SCAN+rVV10; in r²SCAN+rVV10 its class is unchecked against measurements; in RPA its class is unchecked against measurements", "RPA": -1.88, "r²SCAN+rVV10": -2.13, "rev-vdW-DF2": -1.86, "vdW-DF2": -1.55}, {"member": "AlMe3", "note": "0.9 per nm²; Al bonded to the surface's O at 1.85 Å; counted from the monomer, though its vapour can be largely dimers; the search also met a lower product of a reaction, at -2.70 eV in r²SCAN+rVV10; in r²SCAN+rVV10 its class is unchecked against measurements; in RPA its class is unchecked against measurements", "RPA": -1.19, "r²SCAN+rVV10": -1.51, "rev-vdW-DF2": -1.26}], "agreement": {"margin": 0.05, "all methods": {"on_each_member's_sign": {"agree": 3, "disagree": 0}, "on_each_pair's_order": {"agree": 3, "disagree": 0}}, "r²SCAN+rVV10 against RPA": {"on_each_member's_sign": {"agree": 3, "disagree": 0}, "on_each_pair's_order": {"agree": 3, "disagree": 0}, "mean_difference": -0.28, "mean_absolute_difference_as_percent_of_the_mean_size": 16.7, "mean_absolute_difference_in_changes_between_members_as_percent_of_their_mean_size": 9.2}, "rev-vdW-DF2 against RPA": {"on_each_member's_sign": {"agree": 3, "disagree": 0}, "on_each_pair's_order": {"agree": 3, "disagree": 0}, "mean_difference": -0.0133, "mean_absolute_difference_as_percent_of_the_mean_size": 2.0, "mean_absolute_difference_in_changes_between_members_as_percent_of_their_mean_size": 11.8}, "vdW-DF2 against RPA": {"on_each_member's_sign": {"agree": 2, "disagree": 0}, "on_each_pair's_order": {"agree": 1, "disagree": 0}, "mean_difference": 0.305, "mean_absolute_difference_as_percent_of_the_mean_size": 15.9, "mean_absolute_difference_in_changes_between_members_as_percent_of_their_mean_size": 71.4}}}]}